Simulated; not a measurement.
{"material": "Cm InGa₃N₄(010) [wurtzite (11-20)] on Pca2₁ CoAsS(010)", "family": "junctions of semiconductors and insulators", "design": {"substrate": "CoAsS", "film": "InGa3N4", "fit": 1}, "method": "One abrupt interface between two stoichiometric slabs in vacuum, at 0 K, with the film strained to the substrate. Indices are on the axes of each space group's standard setting. Each crystal was relaxed beforehand in r²SCAN+rVV10 in VASP. The learned potential PET-MAD ranked its faces and endings, and with D3 chose the arrangement, and but for magnetic metals and some other magnets set the film's thinning and inner displacements and each slab's far face, which DFT holds as they are. r²SCAN+rVV10 in our DFT code (PAW, 480 eV, dipole correction) relaxed up to 6 Å on each side of the interface, and the same atoms of each slab alone, for up to three pairs of endings. The values are those of the pair with the highest work of separation less the cost of its two cuts, which is the potential's less what the bare slabs gain in DFT. Band edges are those of the unstrained bulk crystals in HSE06, plus any spin–orbit shift from r²SCAN in VASP, lined up by the atoms' potentials in each slab's middle, and followed to the interface along any field there.", "check_against_measurements": {"summary": "The valence offsets were compared with published measurements on 103 pairs, whatever face was measured, and the conduction offsets on 40, many of them derived from measured gaps. They were 0.91 and 0.93 eV off (root mean square). Half of the valence offsets were within 0.38 eV, but 19 missed by over 1 eV, and the worst by 3.9 eV. Sorted afterwards, those with a face that is said to be made neutral by a partly filled plane, or with a warning of a field, did no better than predicting no change, and those with a gap of over 6 eV were about 1.2 eV off. The work and the dipole are unchecked. About a fifth of the library was added after this comparison: most of its magnets, ordered alloys and semimetals, every crystal of over 24 atoms, and those with Pr, Nd or a noble gas.", "properties": {"valence offset": {"bar": "missed, with a mean error in a change of 0.92 eV, against a bar of 0.35 and 1.76 for predicting no change", "least_change_taken_as_resolved": "0.95 eV"}, "conduction offset": {"bar": "missed, with a mean error in a change of 0.70 eV, against a bar of 0.35 and 1.42 for predicting no change", "least_change_taken_as_resolved": "0.95 eV"}}}, "known_limit": "Our DFT code often warns that a k-mesh, which is shifted off Γ, lacks the crystal's symmetry. For 107 bulk crystals with that warning, the HSE06 gaps were within 0.1 eV of VASP's. Its effect on the slabs is untested.", "warnings": ["InGa₃N₄ is a small ordered cell, which stands for a crystal whose mixed atoms are usually disordered. Its gap and band edges may differ from a random one's by a few tenths of an eV.", "Nothing tests how far the two crystals would react in time, or whether this interface could be grown. Other faces, endings or oxygen contents can give very different values."], "substrate": {"formula": "CoAsS", "space_group": "Pca2_1", "lattice_lengths_A": [5.544, 5.55, 5.539], "face": "(010)", "cells_in_the_ending": 1, "outer_planes_before_relaxing": "S₂, Co₂ at 0.6 Å, As₂ at 1.3 Å, As₂ at 2.8 Å", "on_the_relaxed_bare_face": "each element's outermost atom lies at a depth of 0.0 Å for S, 0.7 Å for Co and 1.2 Å for As", "hse06_gap_eV": 1.78, "r2scan_rvv10_gap_without_spin_orbit_coupling_eV": 1.12, "spin_orbit_coupling_included": true, "bare_ionisation_energy_eV": 6.12, "bare_electron_affinity_eV": 4.33}, "film": {"formula": "InGa3N4", "space_group": "Cm", "lattice_lengths_A": [12.058, 3.263, 5.677], "face": "(010)", "cells_in_the_ending": 1, "outer_planes_before_relaxing": "InGa₃N₄, InGa₃N₄ at 1.6 Å", "on_the_relaxed_bare_face": "each element's outermost atom lies at a depth of 0.0 Å for N, 0.1 Å for In and 0.4 Å for Ga", "note": "The lattice lengths are the unstrained crystal's, and the bare levels the strained film's.", "hse06_gap_eV": 2.19, "r2scan_rvv10_gap_without_spin_orbit_coupling_eV": 1.36, "spin_orbit_coupling_included": true, "bare_ionisation_energy_eV": 6.21, "bare_electron_affinity_eV": 4.03}, "fit": "1 cell of InGa₃N₄(010) on 2 of CoAsS(010), with [001] along [100], in 61.4 Å² and 208 atoms; the film is strained by +3.9% and −2.4% in the plane and +0.0% along its normal", "values": {"valence_offset_eV": -0.43, "conduction_offset_eV": -0.03, "work_of_separation_J_per_m2": 2.02, "shortest_distance_across_A": 2.08, "interface_dipole_eV": -0.33, "alignment": "between types I and II, as the two conduction edges are nearly level"}, "standard_errors": {}, "definitions": {"valence_offset_eV": "The film's valence edge less the substrate's.", "conduction_offset_eV": "The film's conduction edge less the substrate's.", "work_of_separation_J_per_m2": "The energy to part the interface into two relaxed slabs, with the film still strained.", "shortest_distance_across_A": "The shortest distance between an atom of the substrate and one of the film.", "interface_dipole_eV": "How far joining raises the film's levels against the substrate's, from where a common vacuum level puts them."}, "search": ["the learned potential PET-MAD, with D3's dispersion, relaxed 32 placings, and has a work of separation of 2.08 J/m² for this one", "CoAsS ends, before relaxing and in one cell of its face, in S₂, Co₂ at 0.6 Å, As₂ at 1.3 Å, As₂ at 2.8 Å", "InGa₃N₄ ends, before relaxing and in one cell of its face, in InGa₃N₄, InGa₃N₄ at 1.6 Å", "InGa₃N₄'s indices are on its ordered cell's axes, and its (010) is the (11-20) face of its parent wurtzite"], "other_endings": [], "bonding": "shortest distance across 2.08 Å (N–Co, the film's atom first); contacts within 1.17 times their covalent radii and 0.7 Å of both atoms' shortest: N–Co 6.5 per nm² at 2.08–2.27 Å, Ga–S 4.9 per nm² at 2.37–2.38 Å, In–S 1.6 per nm² at 2.47 Å, In–As 1.6 per nm² at 3.00 Å", "structure": {"cell_A": [[0.0, 5.544, 0.0], [-11.077, 0.0, 0.0], [0.0, 0.0, 57.6]], "symbols": "S S Co Co As As As As Co Co S S S S Co Co As As As As Co Co S S S S Co Co As As As As Co Co S S S S Co Co As As As As Co Co S S S S Co Co As As As As Co Co S S S S Co Co As As As As Co Co S S S S Co Co As As As As Co Co S S S S Co Co As As As As Co Co S S In Ga Ga Ga N N N N In Ga Ga Ga N N N N In Ga Ga Ga N N N N In Ga Ga Ga N N N N In Ga Ga Ga N N N N In Ga Ga Ga N N N N In Ga Ga Ga N N N N In Ga Ga Ga N N N N In Ga Ga Ga N N N N In Ga Ga Ga N N N N In Ga Ga Ga N N N N In Ga Ga Ga N N N N In Ga Ga Ga N N N N In Ga Ga Ga N N N N", "substrate_atoms": 96, "positions_from_the_learned_potential_A": [[-2.03, 4.84, 7.02], [-4.8, 3.47, 7.02], [-5.57, 5.44, 7.7], [-2.8, 2.87, 7.7], [-3.44, 0.67, 8.21], [-0.67, 2.1, 8.21], [-0.67, 4.87, 9.78], [-3.44, 3.44, 9.78], [-2.77, 0.04, 10.47], [-5.54, 2.73, 10.47], [-4.86, 0.66, 11.07], [-2.09, 2.11, 11.07], [-2.1, 4.89, 12.52], [-4.87, 3.43, 12.52], [-5.54, 5.52, 13.13], [-2.77, 2.8, 13.13], [-3.42, 0.66, 13.85], [-0.65, 2.11, 13.85], [-0.65, 4.88, 15.29], [-3.42, 3.44, 15.29], [-2.77, 0.03, 16.01], [-5.54, 2.74, 16.01], [-4.87, 0.65, 16.62], [-2.1, 2.12, 16.62], [-2.1, 4.89, 18.07], [-4.87, 3.43, 18.07], [-5.54, 5.52, 18.68], [-2.77, 2.8, 18.68], [-3.42, 0.66, 19.4], [-0.65, 2.11, 19.4], [-0.65, 4.88, 20.84], [-3.42, 3.44, 20.84], [-2.77, 0.03, 21.56], [-5.54, 2.74, 21.56], [-4.87, 0.65, 22.17], [-2.1, 2.12, 22.17], [-2.11, 4.89, 23.61], [-4.87, 3.43, 23.61], [-5.54, 5.51, 24.22], [-2.77, 2.81, 24.23], [-3.42, 0.66, 24.95], [-0.65, 2.12, 24.94], [-0.68, 4.87, 26.36], [-3.45, 3.45, 26.39], [-2.81, 0.04, 27.16], [-5.55, 2.75, 27.12], [-4.88, 0.68, 27.65], [-2.09, 2.11, 27.67], [-7.56, 4.84, 7.02], [-10.33, 3.47, 7.02], [-0.03, 5.44, 7.7], [-8.34, 2.87, 7.7], [-8.97, 0.67, 8.21], [-6.21, 2.1, 8.21], [-6.21, 4.87, 9.78], [-8.98, 3.44, 9.78], [-8.31, 0.04, 10.47], [-0.01, 2.73, 10.47], [-10.4, 0.66, 11.07], [-7.63, 2.11, 11.07], [-7.64, 4.89, 12.52], [-10.41, 3.43, 12.52], [-11.07, 5.52, 13.13], [-8.3, 2.8, 13.13], [-8.96, 0.66, 13.85], [-6.19, 2.11, 13.85], [-6.19, 4.88, 15.29], [-8.96, 3.44, 15.29], [-8.3, 0.03, 16.01], [-11.07, 2.74, 16.01], [-10.41, 0.65, 16.62], [-7.64, 2.12, 16.62], [-7.64, 4.89, 18.07], [-10.41, 3.43, 18.07], [-11.07, 5.52, 18.68], [-8.3, 2.8, 18.68], [-8.96, 0.66, 19.4], [-6.19, 2.11, 19.4], [-6.19, 4.88, 20.84], [-8.96, 3.44, 20.84], [-8.3, 0.03, 21.56], [-11.07, 2.74, 21.56], [-10.41, 0.65, 22.17], [-7.64, 2.12, 22.17], [-7.64, 4.89, 23.61], [-10.41, 3.43, 23.61], [-0.01, 5.5, 24.21], [-8.31, 2.81, 24.23], [-8.94, 0.66, 24.94], [-6.18, 2.11, 24.94], [-6.21, 4.87, 26.38], [-8.97, 3.45, 26.4], [-8.31, 0.03, 27.14], [-0.01, 2.74, 27.13], [-10.36, 0.71, 27.55], [-7.62, 2.1, 27.67], [-5.98, 2.18, 50.43], [-8.78, 0.66, 50.14], [-0.41, 2.05, 50.18], [-3.23, 0.62, 50.11], [-8.02, 2.34, 50.39], [-10.57, 0.49, 50.58], [-2.26, 2.21, 50.25], [-5.03, 0.35, 50.43], [-0.34, 5.03, 48.92], [-3.05, 3.21, 48.79], [-5.81, 5.06, 48.86], [-8.65, 3.24, 48.81], [-2.49, 5.05, 48.74], [-5.02, 3.3, 48.89], [-7.89, 5.08, 48.8], [-10.64, 3.08, 48.79], [-5.89, 2.32, 47.2], [-8.61, 0.44, 47.13], [-0.3, 2.25, 47.15], [-3.15, 0.44, 47.13], [-8.05, 2.32, 47.16], [-10.58, 0.49, 47.21], [-2.36, 2.27, 47.14], [-5.14, 0.33, 47.18], [-0.36, 5.08, 45.54], [-3.06, 3.19, 45.54], [-5.83, 5.04, 45.54], [-8.69, 3.2, 45.54], [-2.52, 5.07, 45.54], [-5.02, 3.3, 45.54], [-7.89, 5.04, 45.54], [-10.68, 3.1, 45.54], [-5.9, 2.31, 43.91], [-8.59, 0.42, 43.91], [-0.3, 2.27, 43.91], [-3.15, 0.43, 43.91], [-8.06, 2.3, 43.91], [-10.56, 0.52, 43.91], [-2.35, 2.27, 43.91], [-5.14, 0.33, 43.91], [-0.36, 5.08, 42.28], [-3.06, 3.19, 42.28], [-5.83, 5.04, 42.28], [-8.69, 3.2, 42.28], [-2.52, 5.07, 42.28], [-5.02, 3.3, 42.28], [-7.89, 5.04, 42.28], [-10.68, 3.1, 42.28], [-5.9, 2.31, 40.65], [-8.59, 0.42, 40.65], [-0.3, 2.27, 40.65], [-3.15, 0.43, 40.65], [-8.06, 2.3, 40.65], [-10.56, 0.52, 40.65], [-2.35, 2.27, 40.65], [-5.14, 0.33, 40.65], [-0.36, 5.08, 39.02], [-3.06, 3.19, 39.02], [-5.83, 5.04, 39.02], [-8.69, 3.2, 39.02], [-2.52, 5.07, 39.02], [-5.02, 3.3, 39.02], [-7.89, 5.04, 39.02], [-10.68, 3.1, 39.02], [-5.9, 2.31, 37.38], [-8.59, 0.42, 37.38], [-0.3, 2.27, 37.39], [-3.15, 0.43, 37.39], [-8.06, 2.3, 37.39], [-10.56, 0.52, 37.38], [-2.35, 2.27, 37.38], [-5.14, 0.33, 37.38], [-0.36, 5.08, 35.75], [-3.06, 3.19, 35.75], [-5.83, 5.04, 35.75], [-8.69, 3.2, 35.75], [-2.52, 5.07, 35.75], [-5.02, 3.3, 35.75], [-7.89, 5.04, 35.75], [-10.68, 3.1, 35.75], [-5.9, 2.31, 34.12], [-8.59, 0.42, 34.12], [-0.3, 2.27, 34.12], [-3.15, 0.43, 34.12], [-8.06, 2.3, 34.12], [-10.56, 0.52, 34.12], [-2.35, 2.27, 34.12], [-5.14, 0.33, 34.12], [-0.37, 5.08, 32.52], [-3.08, 3.2, 32.53], [-5.84, 5.03, 32.52], [-8.69, 3.21, 32.53], [-2.53, 5.07, 32.49], [-5.04, 3.27, 32.43], [-7.9, 5.04, 32.49], [-10.68, 3.1, 32.48], [-5.9, 2.28, 30.75], [-8.6, 0.43, 30.85], [-0.28, 2.27, 30.82], [-3.15, 0.44, 30.85], [-8.04, 2.29, 30.95], [-10.56, 0.53, 30.88], [-2.37, 2.27, 30.92], [-5.13, 0.32, 30.91], [-0.43, 5.01, 29.35], [-3.15, 3.27, 29.43], [-5.9, 4.98, 29.39], [-8.7, 3.28, 29.44], [-2.52, 5.06, 29.22], [-5.06, 3.29, 29.04], [-7.86, 5.02, 29.25], [-10.6, 3.12, 29.19]], "relaxed_positions_A": [[-2.03, 4.84, 7.02], [-4.8, 3.47, 7.02], [-5.57, 5.44, 7.7], [-2.8, 2.87, 7.7], [-3.44, 0.67, 8.21], [-0.67, 2.1, 8.21], [-0.67, 4.87, 9.78], [-3.44, 3.44, 9.78], [-2.77, 0.04, 10.47], [-5.54, 2.73, 10.47], [-4.86, 0.66, 11.07], [-2.09, 2.11, 11.07], [-2.1, 4.89, 12.52], [-4.87, 3.43, 12.52], [-5.54, 5.52, 13.13], [-2.77, 2.8, 13.13], [-3.42, 0.66, 13.85], [-0.65, 2.11, 13.85], [-0.65, 4.88, 15.29], [-3.42, 3.44, 15.29], [-2.77, 0.03, 16.01], [-5.54, 2.74, 16.01], [-4.87, 0.65, 16.62], [-2.1, 2.12, 16.62], [-2.1, 4.89, 18.07], [-4.87, 3.43, 18.07], [-5.54, 5.52, 18.68], [-2.77, 2.8, 18.68], [-3.42, 0.66, 19.4], [-0.65, 2.11, 19.4], [-0.65, 4.88, 20.84], [-3.42, 3.44, 20.84], [-2.77, 0.03, 21.56], [-5.54, 2.74, 21.56], [-4.87, 0.65, 22.17], [-2.1, 2.12, 22.17], [-2.11, 4.9, 23.61], [-4.88, 3.42, 23.61], [-5.54, 5.51, 24.22], [-2.77, 2.81, 24.22], [-3.42, 0.66, 24.95], [-0.65, 2.12, 24.94], [-0.68, 4.87, 26.37], [-3.45, 3.46, 26.38], [-2.82, 0.04, 27.16], [-5.55, 2.74, 27.12], [-4.88, 0.68, 27.65], [-2.1, 2.11, 27.66], [-7.56, 4.84, 7.02], [-10.33, 3.47, 7.02], [-0.03, 5.44, 7.7], [-8.34, 2.87, 7.7], [-8.97, 0.67, 8.21], [-6.21, 2.1, 8.21], [-6.21, 4.87, 9.78], [-8.98, 3.44, 9.78], [-8.31, 0.04, 10.47], [-0.01, 2.73, 10.47], [-10.4, 0.66, 11.07], [-7.63, 2.11, 11.07], [-7.64, 4.89, 12.52], [-10.41, 3.43, 12.52], [-11.07, 5.52, 13.13], [-8.3, 2.8, 13.13], [-8.96, 0.66, 13.85], [-6.19, 2.11, 13.85], [-6.19, 4.88, 15.29], [-8.96, 3.44, 15.29], [-8.3, 0.03, 16.01], [-11.07, 2.74, 16.01], [-10.41, 0.65, 16.62], [-7.64, 2.12, 16.62], [-7.64, 4.89, 18.07], [-10.41, 3.43, 18.07], [-11.07, 5.52, 18.68], [-8.3, 2.8, 18.68], [-8.96, 0.66, 19.4], [-6.19, 2.11, 19.4], [-6.19, 4.88, 20.84], [-8.96, 3.44, 20.84], [-8.3, 0.03, 21.56], [-11.07, 2.74, 21.56], [-10.41, 0.65, 22.17], [-7.64, 2.12, 22.17], [-7.64, 4.89, 23.61], [-10.41, 3.43, 23.61], [-0.01, 5.51, 24.21], [-8.31, 2.8, 24.22], [-8.95, 0.66, 24.94], [-6.19, 2.11, 24.95], [-6.21, 4.87, 26.38], [-8.98, 3.45, 26.39], [-8.31, 0.03, 27.14], [-0.01, 2.74, 27.13], [-10.36, 0.71, 27.55], [-7.62, 2.11, 27.66], [-5.97, 2.17, 50.45], [-8.77, 0.65, 50.16], [-0.4, 2.04, 50.2], [-3.21, 0.61, 50.13], [-8.0, 2.33, 50.41], [-10.56, 0.48, 50.6], [-2.25, 2.2, 50.27], [-5.01, 0.34, 50.45], [-0.33, 5.02, 48.94], [-3.04, 3.2, 48.81], [-5.79, 5.05, 48.88], [-8.64, 3.23, 48.83], [-2.47, 5.04, 48.76], [-5.01, 3.29, 48.92], [-7.88, 5.07, 48.82], [-10.63, 3.07, 48.81], [-5.88, 2.31, 47.22], [-8.59, 0.43, 47.15], [-0.28, 2.24, 47.17], [-3.13, 0.43, 47.15], [-8.04, 2.31, 47.18], [-10.56, 0.48, 47.23], [-2.35, 2.26, 47.16], [-5.13, 0.32, 47.2], [-0.35, 5.07, 45.56], [-3.04, 3.18, 45.56], [-5.82, 5.04, 45.56], [-8.68, 3.19, 45.56], [-2.5, 5.07, 45.56], [-5.0, 3.29, 45.56], [-7.88, 5.03, 45.56], [-10.67, 3.1, 45.56], [-5.89, 2.3, 43.93], [-8.58, 0.41, 43.93], [-0.28, 2.26, 43.93], [-3.14, 0.42, 43.93], [-8.04, 2.29, 43.93], [-10.54, 0.52, 43.93], [-2.34, 2.26, 43.93], [-5.13, 0.32, 43.93], [-0.35, 5.07, 42.3], [-3.04, 3.18, 42.3], [-5.82, 5.04, 42.3], [-8.68, 3.19, 42.3], [-2.5, 5.07, 42.3], [-5.0, 3.29, 42.3], [-7.88, 5.03, 42.3], [-10.67, 3.1, 42.3], [-5.89, 2.3, 40.67], [-8.58, 0.41, 40.67], [-0.28, 2.26, 40.67], [-3.14, 0.42, 40.67], [-8.04, 2.29, 40.67], [-10.54, 0.52, 40.67], [-2.34, 2.26, 40.67], [-5.13, 0.32, 40.67], [-0.35, 5.07, 39.04], [-3.04, 3.18, 39.04], [-5.82, 5.04, 39.04], [-8.68, 3.19, 39.04], [-2.5, 5.07, 39.04], [-5.0, 3.29, 39.04], [-7.88, 5.03, 39.04], [-10.67, 3.1, 39.04], [-5.89, 2.3, 37.41], [-8.58, 0.41, 37.41], [-0.28, 2.26, 37.41], [-3.14, 0.42, 37.41], [-8.04, 2.29, 37.41], [-10.54, 0.52, 37.41], [-2.34, 2.26, 37.41], [-5.13, 0.32, 37.41], [-0.35, 5.07, 35.77], [-3.04, 3.18, 35.77], [-5.82, 5.04, 35.77], [-8.68, 3.19, 35.77], [-2.5, 5.07, 35.78], [-5.0, 3.29, 35.77], [-7.88, 5.03, 35.77], [-10.67, 3.1, 35.77], [-5.89, 2.3, 34.14], [-8.58, 0.41, 34.14], [-0.28, 2.26, 34.14], [-3.14, 0.42, 34.14], [-8.04, 2.29, 34.14], [-10.54, 0.52, 34.14], [-2.34, 2.26, 34.14], [-5.13, 0.32, 34.14], [-0.36, 5.07, 32.53], [-3.06, 3.19, 32.54], [-5.83, 5.02, 32.54], [-8.68, 3.2, 32.55], [-2.51, 5.07, 32.51], [-5.03, 3.26, 32.46], [-7.88, 5.03, 32.52], [-10.67, 3.1, 32.5], [-5.88, 2.28, 30.76], [-8.59, 0.43, 30.87], [-0.26, 2.27, 30.84], [-3.14, 0.43, 30.86], [-8.02, 2.28, 30.97], [-10.54, 0.52, 30.9], [-2.35, 2.26, 30.94], [-5.12, 0.32, 30.94], [-0.4, 5.0, 29.36], [-3.14, 3.27, 29.44], [-5.89, 4.97, 29.4], [-8.67, 3.28, 29.45], [-2.5, 5.05, 29.26], [-5.04, 3.29, 29.07], [-7.84, 5.02, 29.28], [-10.57, 3.12, 29.22]], "largest_force_eV_per_A": 0.07}, "run_times": ["structure search with the learned potential PET-MAD and D3 (208 atoms): 433 s on 16 vCPUs (AMD EPYC).", "r²SCAN+rVV10 potentials and edges of a bulk crystal in our DFT code, 2 runs (8 to 12 atoms): 11 to 13 s each on 16 vCPUs (AMD EPYC, Intel Xeon).", "HSE06 band edges of a bulk crystal in our DFT code, 2 runs (8 to 12 atoms): 9 to 16 s each on 16 vCPUs (AMD EPYC, Intel Xeon).", "r²SCAN+rVV10 relaxation of a slab in our DFT code, 3 runs (96 to 208 atoms): 207 to 562 s each on 16 vCPUs (Intel Xeon).", "r²SCAN+rVV10 single point of a slab in our DFT code, 3 runs (96 to 208 atoms): 61 to 391 s each on 16 vCPUs (Intel Xeon)."]}